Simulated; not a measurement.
{"formula": "Mg2Pt5Au", "space_group": "Pbam", "property": "plasma frequency and Fermi velocity", "method": {"name": "r²SCAN", "program": "The DFT code and BoltzTraP2 26.3.1", "known_error": "In our tests on 28 metals, its plasma frequencies missed the measured ones by 13% in the median and were mostly too high, most of all in the magnets Fe and FeSn, at 1.7 and 2.6 times the measured."}, "notes": ["BoltzTraP2 interpolated the bands from 2580 irreducible k-points. The sums over the Fermi surface are at 300 K, without spin–orbit coupling. The plasma frequency is Drude's, unscreened. All electrons are taken to have one mean free path λ, which isn't calculated. Correlations that make electrons heavier are left out."], "structure": {"cell": {"a": 5.588, "b": 11.172, "c": 3.966}, "sites": [["Mg", "4g", 0.2499, 0.1256, 0], ["Pt", "2b", 0, 0, 0.5], ["Pt", "4g", 0.2556, 0.3718, 0], ["Pt", "4h", -0.0071, 0.7515, 0.5], ["Au", "2d", 0, 0.5, 0.5]], "relaxed_in": "r²SCAN", "starting_structure": "a guess, made by putting other elements into another crystal's structure, and relaxing or resizing it with learned potentials"}, "values": {"plasma_frequency_eV": 4.5, "rms_fermi_velocity_1e5_m_per_s": 3.88, "resistivity_times_mean_free_path_1e-16_ohm_m2": 10.7, "lowest_plasma_frequency_eV": 4.15, "highest_plasma_frequency_eV": 4.71, "resistivity_times_mean_free_path_along_best_axis_1e-16_ohm_m2": 9.93, "resistivity_times_mean_free_path_along_worst_axis_1e-16_ohm_m2": 12.4}, "ground_state": {"method": "r²SCAN", "program": "dft", "energy_above_hull_meV_per_atom": 21, "magnetic_order": "none"}, "notes_on_the_results": {"notes": ["The plasma frequency is 4.71 eV along a, 4.62 along b and 4.15 along c, with a root mean square of 4.50. On their own k-mesh, these sums have 0.79 states per eV and atom at the Fermi level.", "The resistivity times λ is 9.93 × 10⁻¹⁶ Ω m² along a, 9.99 along b and 12.4 along c, with a harmonic mean of 10.7."]}, "run_times": {"this_property": ["r²SCAN single point with band energies, 13 runs (16 atoms, 180 k-points): from 15 s (bands at 64 k-points) to 2.0 min (bands at 320 k-points) on 16 vCPUs, summing to 8.7 min.", "BoltzTraP2, band interpolation and Boltzmann transport, 5 runs (16 atoms, 11 bands): from 5 s (64 irreducible k-points) to 42 s (2,580 irreducible k-points) on 4 vCPUs (AMD EPYC), summing to 72 s.", "Together these used 2.4 vCPU-hours."]}}